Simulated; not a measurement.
{"material": "amorphous Si₇₇Al₂₃ oxide", "family": "silicate, aluminate and oxynitride glasses", "design": {"Al": 23, "Mg": 0, "Sr": 0, "La": 0, "Y": 0, "Sc": 0, "Ta": 0, "Ti": 0, "nitrogen": 0}, "nominal_atomic_percent": {"Si": 26.69, "Al": 7.97, "O": 65.34}, "method": "One small cell of this glass, which a learned potential quenched from the melt. r²SCAN in the DFT code relaxed the atoms without spin, in a cell whose volume the potential had set, and HSE06 was run on the result. A gap lies between a cell's highest filled and lowest empty levels at Γ, so tail and defect states count. The formation energy is from the elements' crystals and O₂ and N₂ molecules, with no correction. The quench is many orders of magnitude faster than any real melt's, and the glass has no hydrogen or pores, so a deposited film may be denser or lighter. This composition may crystallise or unmix when it is really melted.", "check_against_measurements": "None of these values has been checked against measurements.", "atoms_in_the_cell": {"Al": 6, "O": 51, "Si": 21}, "shows_crystalline_order": false, "formation_energy_ev_per_atom": -2.935, "r2scan_gap_ev": 5.353, "hse06_gap_ev": 6.462, "relaxation": {"converged": true, "steps": 5, "energy_change_ev": -0.062, "largest_force_left_ev_per_angstrom": 0.044}, "structure_from_the_learned_potential": {"cubic_cell_side_angstrom": 10.43, "positions_angstrom": {"Al": [[0.498, 9.284, 1.934], [8.807, 6.822, 2.505], [2.332, 8.616, 4.727], [9.157, 2.509, 2.701], [0.331, 5.978, 4.872], [7.73, 6.94, 5.53]], "O": [[3.554, 3.107, 8.82], [0.751, 6.725, 8.011], [2.525, 9.72, 6.019], [9.484, 10.26, 5.24], [2.154, 2.837, 6.662], [0.189, 3.387, 2.34], [1.467, 1.44, 9.144], [3.984, 1.063, 10.336], [3.135, 7.796, 7.636], [8.697, 6.969, 8.78], [9.361, 0.055, 9.052], [6.758, 8.434, 1.654], [1.021, 1.666, 4.703], [9.234, 8.602, 2.178], [9.844, 0.806, 2.804], [0.039, 6.351, 3.145], [6.311, 6.87, 10.054], [0.691, 10.204, 0.521], [7.865, 6.528, 3.878], [2.16, 2.97, 0.622], [4.566, 3.907, 6.445], [9.523, 6.711, 6.023], [7.44, 8.635, 5.748], [3.712, 7.948, 3.941], [1.687, 7.017, 5.559], [7.117, 5.827, 6.794], [3.15, 3.267, 4.305], [2.733, 5.257, 7.495], [7.082, 0.891, 5.693], [9.373, 4.73, 7.585], [7.889, 2.119, 9.428], [1.435, 7.875, 1.592], [8.429, 2.707, 4.266], [2.566, 5.848, 2.913], [4.757, 6.788, 1.791], [8.068, 3.102, 1.417], [10.04, 3.552, 10.158], [1.33, 9.502, 8.384], [7.616, 4.613, 9.356], [7.366, 3.177, 6.733], [4.694, 8.932, 0.098], [7.99, 0.188, 0.883], [6.426, 0.019, 9.264], [4.746, 5.402, 4.155], [7.455, 10.097, 3.491], [1.071, 5.359, 0.825], [8.512, 6.148, 0.93], [5.85, 2.974, 4.486], [4.024, 10.126, 8.2], [0.779, 4.353, 5.058], [1.115, 9.56, 3.694]], "Si": [[5.567, 7.757, 0.789], [9.687, 6.329, 7.65], [7.925, 0.524, 9.71], [7.198, 2.458, 5.253], [2.737, 9.388, 7.568], [3.259, 3.751, 7.388], [2.115, 6.673, 7.171], [1.72, 3.063, 5.108], [7.793, 6.247, 9.944], [4.574, 3.909, 4.809], [4.82, 10.276, 9.599], [7.846, 10.029, 5.09], [7.758, 4.527, 7.465], [1.326, 6.366, 2.034], [0.565, 0.088, 9.396], [0.15, 0.429, 4.205], [7.858, 9.539, 2.055], [0.763, 3.76, 0.901], [4.016, 6.538, 3.226], [8.442, 3.325, 10.316], [2.79, 2.09, 9.844]]}}, "structure_relaxed_by_dft": {"cubic_cell_side_angstrom": 10.43, "positions_angstrom": {"Al": [[0.499, 9.284, 1.93], [8.789, 6.811, 2.504], [2.351, 8.634, 4.724], [9.156, 2.524, 2.716], [0.339, 5.982, 4.869], [7.724, 6.948, 5.524]], "O": [[3.55, 3.115, 8.825], [0.741, 6.724, 8.028], [2.529, 9.741, 6.019], [9.475, 10.264, 5.216], [2.162, 2.828, 6.662], [0.181, 3.409, 2.343], [1.478, 1.428, 9.142], [3.982, 1.062, 10.333], [3.135, 7.804, 7.64], [8.692, 6.943, 8.782], [9.35, 0.076, 9.038], [6.771, 8.415, 1.653], [1.018, 1.669, 4.7], [9.232, 8.59, 2.171], [9.864, 0.822, 2.787], [0.032, 6.345, 3.136], [6.308, 6.868, 10.054], [0.677, 10.202, 0.512], [7.839, 6.529, 3.872], [2.157, 2.968, 0.623], [4.564, 3.926, 6.444], [9.516, 6.705, 6.026], [7.436, 8.64, 5.758], [3.721, 7.94, 3.946], [1.681, 7.034, 5.564], [7.125, 5.806, 6.776], [3.155, 3.286, 4.314], [2.714, 5.26, 7.481], [7.072, 0.883, 5.692], [9.391, 4.715, 7.577], [7.878, 2.125, 9.447], [1.445, 7.872, 1.589], [8.449, 2.705, 4.294], [2.569, 5.837, 2.902], [4.759, 6.793, 1.796], [8.06, 3.117, 1.436], [10.037, 3.525, 10.179], [1.324, 9.497, 8.379], [7.62, 4.607, 9.344], [7.377, 3.165, 6.746], [4.701, 8.935, 0.101], [7.993, 0.182, 0.877], [6.424, 0.028, 9.269], [4.756, 5.411, 4.16], [7.453, 10.091, 3.49], [1.067, 5.362, 0.809], [8.507, 6.122, 0.923], [5.867, 2.99, 4.495], [4.016, 10.134, 8.204], [0.787, 4.358, 5.059], [1.114, 9.562, 3.688]], "Si": [[5.572, 7.759, 0.794], [9.691, 6.317, 7.649], [7.92, 0.532, 9.714], [7.202, 2.447, 5.261], [2.734, 9.391, 7.566], [3.26, 3.751, 7.384], [2.113, 6.682, 7.176], [1.732, 3.058, 5.111], [7.783, 6.237, 9.943], [4.581, 3.914, 4.808], [4.819, 10.277, 9.601], [7.842, 10.026, 5.085], [7.779, 4.514, 7.459], [1.33, 6.364, 2.026], [0.558, 0.087, 9.389], [0.143, 0.438, 4.191], [7.863, 9.53, 2.057], [0.766, 3.762, 0.906], [4.009, 6.529, 3.227], [8.438, 3.33, 10.339], [2.789, 2.094, 9.844]]}}, "run_times": ["a learned potential's quench at 7 K/ps in LAMMPS, 4 melts to a run, 4 runs (401 atoms): 4,565 to 4,674 s each on 4 vCPUs (AMD EPYC).", "a learned potential's quench of 6 small cells in LAMMPS (78 atoms): 256 s on 4 vCPUs (AMD EPYC).", "r²SCAN relaxation, 6 runs (78 atoms): 15 to 32 s each on 16 vCPUs (AMD EPYC, Intel Xeon).", "r²SCAN single point, 6 runs (78 atoms): 5 to 8 s each on 16 vCPUs (AMD EPYC).", "HSE06 single point, 6 runs (78 atoms): 12 to 30 s each on 16 vCPUs (AMD EPYC, Intel Xeon)."]}